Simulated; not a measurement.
{"subject": "Segregation of Al to the Σ11 (332)[1-10] symmetric tilt boundary of Cu (fcc)", "series": ["Guests at the Σ11 (332)[1-10] symmetric tilt boundary of Cu (fcc), in which the guest changes", "Al at the grain boundaries of Cu (fcc), in which the boundary changes", "Al at the Σ11 (332)[1-10] symmetric tilt boundary of fcc metals, in which the host changes"], "method": "Plane-wave PAW r²SCAN, at a cutoff of 450 eV, with no spin–orbit coupling, zero-point energy or entropy. The periodic cell has 248 sites and one guest for every 1.20 nm² of the boundary, 10.1 Å from its images. Its size is fixed, and its second boundary, whose atoms are held, is 12.1 Å away. The learned potential PET-MAD proposed forms at the boundary from 25 starts. r²SCAN relaxed 9 of those forms, mostly the likeliest to be lowest. The perfect crystal, in a cell of 108 sites, was searched likewise. The starts had the guest both on sites and in holes, and an atom that it replaces goes to the perfect crystal. A guest beside a vacancy wasn't tried, and a large one may lie lower there. Relaxations ran to 0.015 eV/Å, looser than the program's default, on 4 k-points with a Gaussian smearing of 0.25 eV. Each energy is a single point on 21 k-points, at a smearing of 0.15 eV, with a search for lower electronic states, extrapolated to no smearing. In those the program solves a few k-points and interpolates to the rest, which isn't its default, and the search's trials take a coarser mesh. The other cells' meshes are about as dense. The other methods are such single points on r²SCAN's lowest structures, scaled to their own volume of Cu: PBEsol (360 eV, lengths × 0.9964) and RPBE (360 eV, lengths × 1.0269). Neighbours are an element's atoms up to 1.25 times as far as its nearest. A segregation energy is a form's energy less that of the guest's lowest form in the perfect crystal, so a negative one means that the boundary binds it. Whether the guest would dissolve or precipitate isn't tested.", "known_errors": "In our tests on 14 cases in metals, twice the area moved the lowest segregation energy by 0.04 eV on average (6% of the mean size, and at most 0.20 eV), and the change in the work of separation by 0.05 eV on average (5% of the mean size, and at most 0.39 eV). Harder searches on other potentials found a form over 0.05 eV lower, in the bulk or at the boundary, in none of 40 random cases, and on the faces in 1 of 40.", "lab_check": "This sort missed its lab check, of segregation energies in metals. Differences between guests' enthalpies in one metal were off by 0.43 eV, or 139% of their measured size. The median of three of our higher-energy boundaries stood for a polycrystal. Ours is the lowest site's energy at 0 K, while a measurement is made hot, and averages over many sites.", "clean_boundary": {"method": "r²SCAN", "crystal": "fcc", "sigma": 11, "disorientation_deg": 50.48, "energy_J_m2": 0.771, "excess_volume_A": 0.24, "work_of_separation_J_m2": 2.65, "roomiest_hole_radius_A": 2.02, "roomiest_hole_radius_in_the_bulk_A": 1.79, "repeat_in_coincidence_cells": 1, "found_by": "A search of 1,352 trials on interatomic potentials, ranked by the learned PET-MAD, varied the grains' slide, the boundary's number of atoms and its repeat, at the crystal's composition. r²SCAN relaxed the lowest candidates, and this is the lowest of those that ended soundly, or the simplest that ties with it."}, "in_the_perfect_crystal": [{"form": "in place of Cu", "r²SCAN": {"site_without_the_guest": {"neighbours": "12 Cu at a mean 2.53 Å", "Voronoi_volume_A3": 11.4}, "guest_to_neighbours_A": {"Cu": [2.54, 2.54, 2.54, 2.54, 2.54, 2.54, 2.54, 2.54, 2.54, 2.54, 2.55, 2.55]}, "guest_Voronoi_volume_A3": 11.7, "largest_move_of_the_host_A": 0.02, "guest_Bader_charge_e": 1.75}}], "at_the_boundary": [{"form": "in place of Cu, 1.5 Å from the plane (the roomiest site)", "such_places_per_nm2": 6.67, "r²SCAN": {"site_without_the_guest": {"neighbours": "12 Cu at a mean 2.63 Å", "Voronoi_volume_A3": 12.9}, "guest_to_neighbours_A": {"Cu": [2.52, 2.52, 2.54, 2.54, 2.59, 2.59, 2.62, 2.62, 2.72, 2.72, 2.86, 2.92, 3.09]}, "guest_Voronoi_volume_A3": 13.2, "largest_move_of_the_host_A": 0.03, "guest_Bader_charge_e": 1.53, "segregation_energy_eV": -0.12}}, {"form": "in place of Cu, 1.4 Å from the plane", "such_places_per_nm2": 6.67, "r²SCAN": {"site_without_the_guest": {"neighbours": "12 Cu at a mean 2.54 Å", "Voronoi_volume_A3": 11.5}, "guest_to_neighbours_A": {"Cu": [2.47, 2.48, 2.48, 2.52, 2.52, 2.54, 2.54, 2.58, 2.6, 2.6, 2.68, 2.68]}, "guest_Voronoi_volume_A3": 11.8, "largest_move_of_the_host_A": 0.05, "guest_Bader_charge_e": 1.73, "segregation_energy_eV": -0.03}}, {"form": "in place of Cu, 0.7 Å from the plane", "such_places_per_nm2": 6.67, "r²SCAN": {"site_without_the_guest": {"neighbours": "12 Cu at a mean 2.55 Å", "Voronoi_volume_A3": 11.8}, "guest_to_neighbours_A": {"Cu": [2.51, 2.52, 2.54, 2.54, 2.54, 2.54, 2.57, 2.6, 2.6, 2.63, 2.64, 2.64]}, "guest_Voronoi_volume_A3": 12.1, "largest_move_of_the_host_A": 0.04, "guest_Bader_charge_e": 1.66, "segregation_energy_eV": -0.03}}, {"form": "in place of Cu, 3.6 Å from the plane", "such_places_per_nm2": 6.67, "r²SCAN": {"site_without_the_guest": {"neighbours": "12 Cu at a mean 2.56 Å", "Voronoi_volume_A3": 11.9}, "guest_to_neighbours_A": {"Cu": [2.47, 2.5, 2.5, 2.54, 2.54, 2.6, 2.61, 2.61, 2.61, 2.67, 2.67, 2.69]}, "guest_Voronoi_volume_A3": 12.2, "largest_move_of_the_host_A": 0.06, "guest_Bader_charge_e": 1.65, "segregation_energy_eV": -0.02}}, {"form": "in place of Cu, 1.1 Å from the plane", "such_places_per_nm2": 6.67, "r²SCAN": {"site_without_the_guest": {"neighbours": "11 Cu at a mean 2.56 Å", "Voronoi_volume_A3": 12.4}, "guest_to_neighbours_A": {"Cu": [2.37, 2.5, 2.5, 2.54, 2.54, 2.55, 2.55, 2.62, 2.67, 2.67, 2.86]}, "guest_Voronoi_volume_A3": 12.8, "largest_move_of_the_host_A": 0.07, "guest_Bader_charge_e": 1.66, "segregation_energy_eV": -0.01}}, {"form": "in place of Cu, 3.3 Å from the plane", "such_places_per_nm2": 6.67, "r²SCAN": {"site_without_the_guest": {"neighbours": "12 Cu at a mean 2.54 Å", "Voronoi_volume_A3": 11.5}, "guest_to_neighbours_A": {"Cu": [2.52, 2.52, 2.52, 2.54, 2.54, 2.55, 2.55, 2.58, 2.58, 2.58, 2.6, 2.6]}, "guest_Voronoi_volume_A3": 11.8, "largest_move_of_the_host_A": 0.05, "guest_Bader_charge_e": 1.72, "segregation_energy_eV": 0.0}}, {"form": "in place of Cu, 3.0 Å from the plane (the tightest site)", "such_places_per_nm2": 6.67, "r²SCAN": {"site_without_the_guest": {"neighbours": "12 Cu at a mean 2.53 Å", "Voronoi_volume_A3": 11.4}, "guest_to_neighbours_A": {"Cu": [2.51, 2.51, 2.53, 2.53, 2.53, 2.54, 2.54, 2.56, 2.56, 2.57, 2.57, 2.61]}, "guest_Voronoi_volume_A3": 11.7, "largest_move_of_the_host_A": 0.05, "guest_Bader_charge_e": 1.75, "segregation_energy_eV": 0.04}}], "lowest_form": {"segregation_energy_eV": {"r²SCAN": -0.12, "PBEsol": -0.16, "RPBE": -0.07}, "agreement": "The methods agree on the sign. In r²SCAN, PBEsol and RPBE the boundary binds the guest. They span 0.09 eV, or 56% of the largest."}, "cohesion": {"method": "The cell is parted at the weakest cut that was found for the clean boundary (others may be as weak) by 13 Å of vacuum, with a dipole correction, and relaxed. The change in the work of separation is the guest's energy on the faces less that in its lowest form at the boundary (Rice and Wang's measure), so a positive one strengthens it and a negative one embrittles it. This is ideal brittle parting, with no plasticity, and it matters only as far as the guest gathers there. r²SCAN relaxed 4 of the potential's forms on the faces.", "lab_check": "This sort passed its lab check, of the sign of a guest's effect on cohesion in metals. Most of those measurements are loose, and the size of the change is unchecked.", "with_the_guest_in_its_lowest_form_on_or_just_under_either_face": {"form": "in place of Cu, 0.5 Å beneath the outermost plane of a face, though open to the vacuum", "r²SCAN": {"site_without_the_guest": {"neighbours": "9 Cu at a mean 2.52 Å"}, "guest_to_neighbours_A": {"Cu": [2.52, 2.52, 2.53, 2.53, 2.54, 2.54, 2.62, 2.64, 2.64]}, "largest_move_of_the_host_A": 0.04, "guest_Bader_charge_e": 1.39, "change_in_work_function_eV": 0.01, "segregation_energy_eV": -0.17}, "change_in_work_of_separation_eV_per_guest": {"r²SCAN": -0.05, "PBEsol": -0.01, "RPBE": 0.05}, "at_this_coverage": {"r²SCAN": {"J_m2": -0.01, "percent_of_the_clean_work": -0.3}}, "agreement": "In r²SCAN, PBEsol and RPBE the value is within 0.05 eV of zero."}, "with_the_guest_left_where_that_cut_finds_it": {"form": "in place of Cu, 1.2 Å beneath the outermost plane of a face, though open to the vacuum", "r²SCAN": {"site_without_the_guest": {"neighbours": "9 Cu at a mean 2.52 Å"}, "guest_to_neighbours_A": {"Cu": [2.51, 2.51, 2.52, 2.53, 2.54, 2.54, 2.63, 2.63, 2.69]}, "largest_move_of_the_host_A": 0.04, "guest_Bader_charge_e": 1.42, "change_in_work_function_eV": -0.01, "segregation_energy_eV": -0.16}, "change_in_work_of_separation_eV_per_guest": {"r²SCAN": -0.04, "PBEsol": -0.01, "RPBE": 0.06}, "at_this_coverage": {"r²SCAN": {"J_m2": -0.01, "percent_of_the_clean_work": -0.2}}, "agreement": "In RPBE it raises the work of this parting, which isn't the easiest. In r²SCAN and PBEsol the value is within 0.05 eV of zero. They span 0.10 eV, or 167% of the largest."}}, "structure": {"about": "The lowest form at the boundary, relaxed in r²SCAN, in Å, from the guest outwards. The boundary is normal to z.", "cell": [[10.113, 0.0, 0.0], [5.057, 11.859, 0.0], [0.0, 0.0, 24.108]], "atoms": "Al 0.00 0.00 0.00; Cu -1.27 -1.96 -0.95; Cu 1.28 -1.96 -0.95; Cu 2.54 0.04 -0.04; Cu -2.54 0.04 -0.04; Cu -1.27 0.77 2.11; Cu 1.27 0.77 2.12; Cu -1.27 2.29 0.03; Cu 1.27 2.29 0.03; Cu 1.27 1.12 -2.13; Cu -1.27 1.12 -2.13; Cu 0.00 -1.34 2.53; Cu 0.00 -0.94 -2.76; Cu 0.00 -2.98 0.84; Cu 0.00 2.94 2.04; Cu 2.53 -1.34 2.52; Cu -2.53 -1.34 2.52; Cu 0.00 3.35 -1.85; Cu -2.53 -0.93 -2.76; Cu 2.54 -0.93 -2.76; Cu -2.53 -2.99 0.85; Cu 2.54 -2.99 0.85; Cu 0.00 -4.17 -1.26; Cu -3.80 -1.95 -0.93; Cu 3.80 -1.95 -0.93; Cu -2.53 2.94 2.04; Cu 2.53 2.94 2.04; Cu -3.80 0.77 2.10; Cu 3.80 0.77 2.10; Cu -3.79 2.29 0.03; Cu 3.80 2.29 0.04; Cu 3.80 1.12 -2.13; Cu -3.80 1.12 -2.13; Cu 0.00 1.78 4.15; Cu -2.53 3.35 -1.85; Cu 2.53 3.35 -1.85; Cu 0.01 4.59 0.37; Cu -1.26 -3.09 -3.18; Cu 1.27 -3.09 -3.18; Cu -1.27 -0.37 4.44; Cu 1.27 -0.37 4.44; Cu 0.00 2.21 -4.08; Cu 1.27 0.11 -4.59; Cu -1.26 0.11 -4.59; Cu -1.26 -3.63 2.85; Cu 1.26 -3.63 2.85; Cu -2.53 -4.17 -1.26; Cu 2.53 -4.17 -1.26; Cu 5.06 0.04 -0.04; Cu -2.53 1.78 4.15; Cu 2.53 1.78 4.15; Cu -2.52 4.60 0.38; Cu 2.54 4.60 0.38; Cu 2.53 2.21 -4.08; Cu -2.53 2.21 -4.08; Cu -1.26 -5.16 0.79; Cu 1.27 -5.16 0.79; Cu 0.00 -2.58 4.74; Cu 0.00 -2.01 -5.10; Cu -1.26 4.00 3.81; Cu 1.27 4.00 3.81; Cu -5.06 -1.33 2.51; Cu -5.05 -0.93 -2.75; Cu -3.79 -3.09 -3.18; Cu -3.79 -0.37 4.43; Cu 3.79 -0.37 4.43; Cu -1.26 5.55 -1.54; Cu 1.27 5.55 -1.54; Cu -1.26 4.41 -3.77; Cu -5.05 -2.99 0.85; Cu 1.27 4.41 -3.77; Cu -2.53 -2.57 4.74; Cu 2.53 -2.57 4.74; Cu -3.79 0.11 -4.59; Cu 3.80 0.11 -4.59; Cu -3.79 -3.64 2.85; Cu -2.53 -2.01 -5.10; Cu 2.53 -2.01 -5.10; Cu 5.06 2.94 2.04; Cu 0.00 -5.27 -3.48; Cu 5.06 3.35 -1.85; Cu 0.00 0.67 6.37; Cu -3.79 -5.16 0.79; Cu 0.00 1.15 -6.43; Cu 0.00 -5.88 2.93; Cu -5.05 -4.17 -1.26; Cu 3.80 4.00 3.81; Cu 5.06 1.78 4.15; Cu -2.53 -5.27 -3.48; Cu 2.53 -5.27 -3.48; Cu -1.26 2.85 6.06; Cu 1.27 2.85 6.06; Cu 5.06 4.60 0.38; Cu 5.06 2.22 -4.07; Cu -2.53 0.67 6.37; Cu 2.53 0.67 6.37; Cu 3.80 5.55 -1.54; Cu 3.79 4.41 -3.77; Cu -1.26 -1.51 6.66; Cu 1.26 -1.51 6.66; Cu 1.26 3.30 -6.00; Cu -1.26 3.30 -6.00; Cu -1.26 -4.20 -5.41; Cu 1.27 -4.20 -5.41; Cu 2.53 1.15 -6.43; Cu -2.53 1.15 -6.43; Cu -2.52 -5.88 2.93; Cu 2.53 -5.88 2.93; Cu -1.26 -4.81 5.02; Cu 1.27 -4.81 5.01; Cu 1.27 -0.91 -7.03; Cu -1.26 -0.91 -7.04; Cu -5.06 -2.57 4.74; Cu -5.05 -2.00 -5.09; Cu 0.00 5.00 5.63; Cu -3.79 2.85 6.06; Cu 3.80 2.85 6.06; Cu -6.32 -3.09 -3.18; Cu -3.79 -1.51 6.65; Cu 3.79 -1.51 6.65; Cu -3.79 -4.20 -5.40; Cu 3.79 3.30 -6.00; Cu -6.32 -3.64 2.85; Cu 0.00 -3.71 6.96; Cu 0.00 5.48 -5.69; Cu -3.79 -4.80 5.02; Cu -2.53 5.00 5.63; Cu 2.53 5.00 5.63; Cu 0.00 -3.14 -7.32; Cu -3.79 -0.91 -7.04; Cu 3.80 -0.91 -7.03; Cu -5.05 -5.27 -3.48; Cu 5.06 0.67 6.36; Cu -6.32 -5.16 0.79; Cu 5.06 1.15 -6.43; Cu -2.53 -3.71 6.96; Cu 2.53 -3.71 6.96; Cu -5.05 -5.88 2.94; Cu 2.53 5.48 -5.69; Cu -2.53 5.48 -5.69; Cu -2.53 -3.14 -7.32; Cu 2.53 -3.14 -7.32; Cu 6.32 4.00 3.81; Cu 6.32 5.55 -1.54; Cu -1.26 1.74 8.29; Cu 1.27 1.74 8.29; Cu 6.32 4.41 -3.77; Cu 0.00 -0.45 8.58; Cu -1.26 2.16 -8.25; Cu 1.26 2.16 -8.25; Cu 0.00 3.93 7.98; Cu 2.53 -0.45 8.58; Cu -2.53 -0.45 8.58; Cu 0.00 4.38 -7.91; Cu 5.06 5.00 5.63; Cu 0.00 0.17 -9.11; Cu -2.53 3.93 7.98; Cu 2.53 3.93 7.98; Cu -3.79 1.74 8.29; Cu 3.79 1.74 8.29; Cu -6.32 -4.20 -5.40; Cu 6.32 3.30 -6.00; Cu -3.79 2.16 -8.25; Cu 3.79 2.16 -8.25; Cu -1.26 -2.63 8.88; Cu 1.26 -2.63 8.88; Cu -5.05 -3.71 6.96; Cu 5.06 5.48 -5.69; Cu -2.53 4.38 -7.91; Cu 2.53 4.38 -7.91; Cu -6.32 -4.80 5.02; Cu -1.26 -5.34 -7.63; Cu 1.27 -5.34 -7.63; Cu -5.06 -3.14 -7.32; Cu -2.53 0.17 -9.11; Cu 2.53 0.17 -9.11; Cu -1.26 -2.07 -9.20; Cu 1.26 -2.07 -9.20; Cu -1.26 -5.82 7.47; Cu 1.27 -5.82 7.47; Cu -5.06 -0.45 8.58; Cu -3.79 -2.63 8.88; Cu 3.79 -2.63 8.88; Cu -3.79 -5.34 -7.63; Cu -3.79 -2.07 -9.20; Cu 3.79 -2.07 -9.20; Cu -3.79 -5.82 7.47; Cu 5.06 3.93 7.98; Cu 5.06 4.37 -7.91; Cu 5.06 0.17 -9.11; Cu 0.00 -4.78 9.31; Cu 0.00 -4.37 -9.54; Cu 0.00 3.22 -10.02; Cu 0.00 2.79 10.20; Cu -1.26 0.59 10.51; Cu 1.26 0.59 10.51; Cu -2.53 -4.78 9.31; Cu 2.53 -4.78 9.31; Cu -2.53 -4.37 -9.54; Cu 2.53 -4.37 -9.54; Cu -2.53 3.22 -10.02; Cu 2.53 3.22 -10.02; Cu -2.53 2.79 10.20; Cu 2.53 2.79 10.20; Cu 0.00 -1.55 10.80; Cu -3.79 0.59 10.51; Cu 3.79 0.59 10.51; Cu 1.26 5.03 9.92; Cu -1.26 5.03 9.92; Cu -2.53 -1.55 10.80; Cu 2.53 -1.55 10.80; Cu -6.32 -5.34 -7.63; Cu -1.26 -0.54 -11.26; Cu 1.26 -0.54 -11.26; Cu -6.32 -5.82 7.47; Cu -1.26 5.39 -9.97; Cu 1.26 5.39 -9.97; Cu 0.00 -2.71 -11.20; Cu -5.06 -4.78 9.31; Cu -5.06 -4.37 -9.54; Cu 5.06 3.22 -10.02; Cu 5.06 2.79 10.20; Cu 3.79 5.03 9.92; Cu 0.00 1.56 -11.68; Cu -2.53 -2.71 -11.20; Cu 2.53 -2.71 -11.20; Cu -1.26 -3.77 11.13; Cu 1.27 -3.77 11.13; Cu -3.79 -0.54 -11.26; Cu 3.79 -0.54 -11.26; Cu 3.79 5.39 -9.97; Cu -5.06 -1.55 10.80; Cu -2.53 1.56 -11.68; Cu 2.53 1.56 -11.68; Cu -3.79 -3.77 11.13; Cu -5.06 -2.71 -11.20; Cu -1.26 3.86 -12.03; Cu 1.26 3.86 -12.03; Cu 6.32 5.03 9.92; Cu 5.06 1.56 -11.68; Cu 6.32 5.39 -9.97; Cu 3.79 3.86 -12.03; Cu 0.00 -5.76 12.00; Cu -6.32 -3.77 11.13; Cu -2.53 -5.76 12.00; Cu 2.53 -5.76 12.00; Cu 6.32 3.86 -12.03; Cu -5.06 -5.76 12.00"}, "run_times": ["relaxations with the learned potential PET-MAD, which propose the guest's sites, 3 runs (108 to 248 atoms): 103 to 660 s each on 16 vCPUs (AMD EPYC, Intel Xeon).", "r²SCAN relaxation, 4 runs (108 to 109 atoms): 95 to 259 s each on 8 vCPUs (AMD EPYC).", "r²SCAN single point, with a search for lower electronic states, in the DFT code (108 atoms): 354 s on 16 vCPUs (AMD EPYC).", "r²SCAN single point, with a search for lower electronic states, in the DFT code, 4 runs (108 to 248 atoms): 31 to 125 s each on one H200.", "PBEsol stresses of the perfect crystal, for its lattice, in the DFT code (1 atoms): 4 s on 16 vCPUs (AMD EPYC).", "PBEsol single point, with a search for lower electronic states, in the DFT code, 2 runs (108 atoms): 319 to 424 s each on 8 vCPUs (AMD EPYC).", "RPBE stresses of the perfect crystal, for its lattice, in the DFT code (1 atoms): 5 s on 16 vCPUs (AMD EPYC).", "RPBE single point, with a search for lower electronic states, in the DFT code, 2 runs (108 atoms): 466 to 614 s each on 8 vCPUs (AMD EPYC).", "r²SCAN relaxation, 11 runs (248 atoms): 231 to 630 s each on 16 vCPUs (AMD EPYC, Intel Xeon).", "r²SCAN single point, with a search for lower electronic states, in the DFT code, 8 runs (248 atoms): 1,117 to 1,745 s each on 32 vCPUs (AMD EPYC, Intel Xeon).", "PBEsol single point, with a search for lower electronic states, in the DFT code, 5 runs (248 atoms): 38 to 59 s each on one H200.", "RPBE single point, with a search for lower electronic states, in the DFT code, 5 runs (248 atoms): 36 to 62 s each on one H200.", "r²SCAN relaxation, 6 runs (248 atoms): 18 to 21 s each on one H200."]}